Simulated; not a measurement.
{"material": "amorphous Si₉₂Sc₈ oxide", "family": "silicate, aluminate and oxynitride glasses", "design": {"Al": 0, "Mg": 0, "Sr": 0, "La": 0, "Y": 0, "Sc": 8, "Ta": 0, "Ti": 0, "nitrogen": 0}, "nominal_atomic_percent": {"Si": 31.08, "Sc": 2.7, "O": 66.22}, "method": "One small cell of this glass, which a learned potential quenched from the melt. r²SCAN in the DFT code relaxed the atoms without spin, in a cell whose volume the potential had set, and HSE06 was run on the result. A gap lies between a cell's highest filled and lowest empty levels at Γ, so tail and defect states count. The formation energy is from the elements' crystals and O₂ and N₂ molecules, with no correction. The quench is many orders of magnitude faster than any real melt's, and the glass has no hydrogen or pores, so a deposited film may be denser or lighter. This composition may crystallise or unmix when it is really melted.", "check_against_measurements": "None of these values has been checked against measurements.", "atoms_in_the_cell": {"O": 53, "Sc": 2, "Si": 25}, "shows_crystalline_order": false, "formation_energy_ev_per_atom": -2.962, "r2scan_gap_ev": 5.147, "hse06_gap_ev": 6.296, "relaxation": {"converged": true, "steps": 8, "energy_change_ev": -0.108, "largest_force_left_ev_per_angstrom": 0.061}, "structure_from_the_learned_potential": {"cubic_cell_side_angstrom": 10.649, "positions_angstrom": {"O": [[10.075, 10.327, 1.105], [7.433, 9.188, 5.064], [9.9, 4.369, 9.584], [3.398, 6.982, 6.913], [1.795, 5.825, 1.1], [7.996, 6.355, 9.363], [7.141, 3.203, 5.89], [5.169, 2.658, 7.648], [7.321, 5.747, 1.773], [5.274, 8.858, 6.696], [5.889, 10.473, 3.369], [9.449, 7.744, 5.828], [8.014, 1.084, 4.398], [10.0, 5.762, 2.298], [6.177, 8.205, 1.974], [4.628, 2.611, 5.051], [1.124, 0.778, 6.248], [7.857, 0.144, 10.292], [3.786, 9.284, 2.428], [8.125, 6.801, 3.893], [3.711, 4.969, 4.769], [8.613, 1.835, 1.543], [5.427, 6.775, 5.225], [6.003, 0.659, 6.082], [1.805, 8.914, 6.161], [0.984, 6.359, 5.844], [8.707, 2.918, 7.84], [10.239, 6.523, 8.028], [9.939, 1.66, 9.87], [5.776, 10.483, 8.682], [3.15, 10.628, 4.642], [8.46, 4.132, 3.599], [3.553, 0.117, 7.162], [9.949, 2.687, 5.588], [0.63, 2.831, 7.842], [5.478, 10.377, 0.695], [9.378, 9.052, 3.377], [4.773, 6.115, 2.6], [5.789, 6.626, 7.964], [2.935, 3.332, 3.015], [10.256, 6.749, 10.547], [1.695, 2.95, 0.831], [5.897, 1.993, 10.091], [0.577, 8.029, 1.778], [5.62, 6.473, 0.004], [1.154, 9.916, 3.218], [0.521, 2.132, 3.161], [2.996, 7.359, 4.347], [6.408, 4.384, 9.171], [2.756, 0.95, 2.171], [2.023, 3.111, 5.553], [9.163, 5.075, 6.204], [3.973, 3.812, 9.86]], "Sc": [[9.188, 2.321, 3.364], [3.011, 4.357, 0.843]], "Si": [[8.693, 3.518, 6.326], [6.916, 10.636, 4.605], [5.762, 2.416, 6.18], [6.274, 0.432, 10.127], [2.711, 10.297, 3.108], [0.782, 2.36, 6.285], [9.132, 0.853, 0.408], [9.563, 5.95, 9.368], [3.295, 3.448, 4.618], [4.264, 6.335, 4.157], [10.107, 6.398, 6.44], [8.499, 5.561, 2.904], [4.997, 7.27, 6.731], [5.35, 9.6, 2.098], [6.436, 5.978, 9.304], [9.99, 2.917, 8.862], [5.298, 3.212, 9.207], [8.607, 8.191, 4.52], [0.375, 6.523, 1.282], [5.995, 6.641, 1.593], [5.113, 10.337, 7.241], [1.82, 2.281, 2.268], [2.245, 7.386, 5.818], [10.572, 9.369, 2.332], [2.378, 10.423, 6.054]]}}, "structure_relaxed_by_dft": {"cubic_cell_side_angstrom": 10.649, "positions_angstrom": {"O": [[10.05, 10.394, 1.175], [7.445, 9.184, 5.063], [9.922, 4.354, 9.586], [3.387, 6.994, 6.919], [1.77, 5.826, 1.088], [7.981, 6.307, 9.326], [7.159, 3.207, 5.902], [5.182, 2.582, 7.638], [7.383, 5.785, 1.759], [5.276, 8.863, 6.721], [5.904, 10.448, 3.352], [9.457, 7.752, 5.857], [8.005, 1.076, 4.357], [10.03, 5.846, 2.387], [6.185, 8.22, 1.925], [4.647, 2.615, 5.044], [1.128, 0.778, 6.243], [7.858, 0.172, 10.323], [3.789, 9.277, 2.426], [8.083, 6.801, 3.942], [3.71, 4.956, 4.747], [8.622, 1.937, 1.508], [5.419, 6.765, 5.264], [6.015, 0.645, 6.047], [1.825, 8.927, 6.138], [0.983, 6.383, 5.861], [8.713, 2.913, 7.852], [10.264, 6.526, 8.062], [9.961, 1.654, 9.872], [5.79, 10.507, 8.679], [3.139, 0.012, 4.608], [8.464, 4.157, 3.595], [3.561, 0.122, 7.137], [9.961, 2.696, 5.596], [0.638, 2.828, 7.843], [5.463, 10.395, 0.688], [9.398, 9.011, 3.386], [4.837, 6.132, 2.637], [5.749, 6.64, 8.007], [2.911, 3.274, 3.021], [10.16, 6.725, 10.596], [1.645, 2.938, 0.835], [5.9, 2.007, 10.105], [0.604, 8.081, 1.699], [5.625, 6.41, 0.025], [1.154, 9.888, 3.249], [0.494, 2.076, 3.15], [3.006, 7.343, 4.355], [6.381, 4.356, 9.106], [2.714, 0.917, 2.109], [2.038, 3.109, 5.566], [9.18, 5.08, 6.239], [3.947, 3.784, 9.818]], "Sc": [[9.179, 2.343, 3.326], [2.926, 4.332, 0.77]], "Si": [[8.714, 3.52, 6.346], [6.927, 10.629, 4.584], [5.786, 2.401, 6.162], [6.282, 0.447, 10.133], [2.697, 10.29, 3.081], [0.792, 2.36, 6.291], [9.132, 0.898, 0.427], [9.552, 5.925, 9.381], [3.296, 3.432, 4.603], [4.284, 6.333, 4.168], [10.114, 6.41, 6.475], [8.52, 5.596, 2.933], [4.983, 7.275, 6.758], [5.343, 9.598, 2.08], [6.421, 5.942, 9.306], [9.999, 2.906, 8.865], [5.277, 3.184, 9.188], [8.621, 8.187, 4.542], [0.363, 6.551, 1.294], [6.033, 6.644, 1.595], [5.116, 10.351, 7.245], [1.787, 2.244, 2.264], [2.247, 7.396, 5.816], [10.575, 9.376, 2.329], [2.386, 10.439, 6.029]]}}, "run_times": ["a learned potential's quench at 7 K/ps in LAMMPS, 4 melts to a run, 4 runs (400 to 402 atoms): 3,838 to 4,207 s each on 4 vCPUs (AMD EPYC).", "a learned potential's quench of 6 small cells in LAMMPS (80 atoms): 182 s on 4 vCPUs (AMD EPYC).", "r²SCAN relaxation, 6 runs (80 atoms): 24 to 54 s each on 16 vCPUs (AMD EPYC, Intel Xeon).", "r²SCAN single point, 6 runs (80 atoms): 5 to 13 s each on 16 vCPUs (AMD EPYC, Intel Xeon).", "HSE06 single point, 6 runs (80 atoms): 11 to 41 s each on 16 vCPUs (AMD EPYC, Intel Xeon)."]}